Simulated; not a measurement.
{"formula": "Mn3PdP2", "space_group": "Pmc2_1", "property": "orbital make-up of the electronic states", "method": {"name": "r²SCAN, with Löwdin's projections of the states", "program": "our DFT code", "known_error": "In our tests on 61 crystals, our DFT code and VASP agreed within 0.05 eV on a centre and 1 point on a share nine times in ten, but another choice of orbitals often changes a share by 10 to 60% of itself, and typically moves a centre by 0.1 eV, or by 0.3 for an early metal's d and 0.7 for a metal's p."}, "notes": ["Our DFT code projects the states on free atoms' orbitals, made orthogonal by Löwdin's method, and our own script averages over energy, so counts and shares are approximate.", "A shell's centre is the mean energy of the middle 80% of its filled states, over all its element's atoms, and its marks are the means around their 10% and 90% points. Its count includes its share of the bonds, so a formally empty shell has one too.", "Energies are from the Fermi level, and states are counted down to −12 eV, or −17 for P 3p. A shell may have gaps between its marks, so its centre is a mean and needn't be a level. Weight in a distant band can pull a mark far out, and the centre too.", "Densities of states are of both spins, and are converged to about 5%, except beside narrow peaks and in dips. Those at the Fermi level are averaged over about 0.1 eV, so beside a steep edge they take in its tail.", "The rest of the states lies in shells that aren't named, such as most elements' outer s, or in no orbital, as between the atoms. Most metals' empty p shells aren't projected on, so their neighbours' counts and shares take in part of that weight.", "The remaining notes are on the crystal's structure and ground state.", "r²SCAN can give a metal moments that are too large, or that the real one lacks, and can choose the wrong order.", "r²SCAN's large moments on Mn made several metals' volumes over 5% too large in our tests."], "values": {"filled_shells": {"Mn 3d": {"electrons_per_atom": 5.6, "centre_eV": -3.32, "lower_mark_eV": -5.4, "upper_mark_eV": -1.3}, "Pd 4d": {"electrons_per_atom": 9.2, "centre_eV": -4.13, "lower_mark_eV": -6.2, "upper_mark_eV": -1.9}, "P 3p": {"electrons_per_atom": 4.1, "centre_eV": -4.76, "lower_mark_eV": -7.1, "upper_mark_eV": -1.2}}, "states_at_the_fermi_level_per_eV_per_atom": 0.1, "mean_states_per_eV_per_atom_in_ranges_from_the_fermi_level": {"−1.5 to 0 eV": 0.46, "−0.3 to 0 eV": 0.15, "0 to 0.3 eV": 0.14, "0 to 1.5 eV": 0.66}, "shares_at_the_fermi_level_percent": {"Mn 3d": 53, "P 3p": 20, "Pd 4d": 10, "the rest": 17}, "states_at_the_fermi_level_per_eV_per_atom_of_its_element": {"Mn 3d": 0.11, "Pd 4d": 0.059, "P 3p": 0.06}}, "structure": {"cell": {"a": 3.696, "b": 7.288, "c": 6.305}, "sites": [["Mn", "2a", 0, 0.0856, 0], ["Mn", "2a", 0, 0.3171, 0.3941], ["Mn", "2b", 0.5, 0.426, 0.0603], ["Pd", "2b", 0.5, 0.174, 0.6799], ["P", "2a", 0, 0.3854, 0.7756], ["P", "2b", 0.5, 0.142, 0.2819]], "relaxed_in": "r²SCAN", "starting_structure": "a guess, made by putting other elements into another crystal's structure, and relaxing or resizing it with learned potentials"}, "ground_state": {"method": "r²SCAN", "program": "our DFT code", "energy_above_hull_meV_per_atom": 0, "magnetic_order": "ferrimagnetic"}, "notes_on_the_results": {"notes": ["Within 1.5 eV of the Fermi level the density of states, per eV and atom and averaged over about 0.1 eV, is highest (0.99) at +1.40 eV. Within 1.5 eV of the Fermi level it is lowest (0.10) at the Fermi level."]}, "run_times": {"this_property": ["Our DFT code, r²SCAN single point with density of states (12 atoms, 300 k-points, 1,782-point k-mesh for the density of states, spin-polarised): 98 s on 16 vCPUs (AMD EPYC)."]}}